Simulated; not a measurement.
{"series": "N₂ molecules in amorphous In–Ga–Zn oxides with In:Zn = 3:1", "what_changes": "Ga's share of the cations, and the rate of cooling where the members' names differ in it", "about": "These values are gathered from the members' own records, and the series may have further members that aren't given here. A pair of members is compared in the methods that have both. The methods disagree on it if two put it in opposite orders, each by more than any stated margin, and it's otherwise too close to tell if one is within that margin. Signs are counted likewise. A percentage is null where the mean size is within the margin. Agreement between methods doesn't show that they're right.", "quantities": [{"quantity": "the mean over sites of the barrier of the lowest hop found at charge 0 (N₂ moves to another place), in eV", "methods_and_checks": ["Plane-wave PAW DFT in our DFT code, in periodic amorphous cells of about 72 metal atoms that a learned potential quenched and r²SCAN relaxed. r²SCAN found the structures, and the hybrids are single points there. DD-PBE0 has 1/ε∞ of exact exchange, and HISS is a double range-separated hybrid. Each site is an O that was chosen beside its cell's widest void. \"HSE06, relaxed\" is no single point, but has each structure converged again in HSE06. At each charge DFT relaxed starting structures about the site. Where a first round of those gave a form of the wanted sort, with an even number of electrons, a learned potential proposed more. The lowest form of that sort was taken, which needn't be the lowest in the cell. Where hops were searched, it then settled, step by step, into any lower minimum that it reaches with its charge kept, either over less than 0.2 eV or, if that minimum is no hop away, by a way no higher than its lowest hop. The film wasn't annealed about it. Only whole, neutral N₂ was searched. The first starts lay within about 3.5 Å of the chosen O, and were followed wherever they relaxed to. No dispersion correction was added, which would lower a molecule's energy in the film. Its turning and rattling are treated as harmonic vibrations, which is crude in a wide void. A hop moves the defect by over 1.5 Å, or changes which anions are bonded to each other. It keeps its charge all the way, and in r²SCAN has a barrier back of at least 0.15 eV. Ways on which the charge leaves for a band weren't aimed at, and don't count. A hop may only cross the void that it's in, and leaving that can take several times as much, so the lowest doesn't show how mobile it is. It starts beside its cell's widest void, so the barriers to leaving that are probably higher than those between narrower places. A hop's barrier is r²SCAN's highest saddle over the start, with no zero-point energy or correction for images. Where it has several, those within 0.1 eV of that one were tested too, and some lower ones, as where its prefactor is large. Its rate adds the waiting time over any of them that lengthens the wait by a quarter or more in some method. An untested one may still be the slowest. A rate is along that one way, and counts no time in any minimum but the start. A hop's end may fall further. A single hop may be undone, so these aren't the activation energies of diffusion. A hop is a site's lowest of its sort in r²SCAN, even where the defect would sooner ionise. A site has no value where none of that sort was converged, and may have none where its search suggests a lower one, so those that have one needn't be typical. Nor has it one in a method in which the hop is shallow, with a filled level at its start or a counted saddle over the conduction edge or within 0.3 eV of it. Of a site's hops that end with the same sort of bonds among anions, only the lowest counts, and none does where a lower way was left unjoined. Two sites that lead to one form and hop count once. The methods share their sites, so they can agree on a difference that is only the sites' scatter. At 14 sites of seven such defects in two compositions, r²SCAN's search was repeated with about twice the starts and paths. Two, of F and Cl in an O's place, found lower starts and hadn't ended. Of the others' 14 lowest barriers, eight stayed within 0.05 eV, and six fell, by 3 to 23%, so a lower hop is often missed. Converged again in cells four times as large, in r²SCAN at the lower cutoff, 13 barriers moved by 0.06 eV (root mean square; 4% of their mean), and one of them by about 20%. Another, which moves 26 atoms, didn't converge there. At the same structures, 94 r²SCAN barriers, none of them O₂'s, differed in VASP by 0.05 eV (root mean square; 4% of their mean), and the oxide ion's by 9%. Against the RPA at the same structures, 131 barriers of F, Cl, N₂ and the oxide ion differed by 8% in r²SCAN, 4% in HSE06, 5% in DD-PBE0 and 14% in HISS (root mean squares, over their mean of 1.3 eV). These defects' prefactors weren't tested, and nor was the harmonic approximation. We know of no measured barrier or rate that is surely this defect's, so these values are unchecked."], "members": [{"member": "In:Ga:Zn = 3:1:1, cooled at 10 K/ps", "note": "Over 7 of 8 sites, with a standard error of about 0.28.", "r²SCAN": 2.26, "HSE06": 2.27, "DD-PBE0": 2.27, "HISS": 2.29, "HSE06, relaxed": 2.26}, {"member": "In:Ga:Zn = 3:2:1, cooled at 10 K/ps", "note": "Over 7 of 8 sites, with a standard error of about 0.32.", "r²SCAN": 1.55, "HSE06": 1.59, "DD-PBE0": 1.59, "HISS": 1.65, "HSE06, relaxed": 1.6}], "agreement": {"margin": 0.45, "all methods": {"on_each_member's_sign": {"agree": 2, "disagree": 0}, "on_each_pair's_order": {"agree": 1, "disagree": 0}}, "HSE06 against r²SCAN": {"on_each_member's_sign": {"agree": 2, "disagree": 0}, "on_each_pair's_order": {"agree": 1, "disagree": 0}, "mean_difference": 0.025, "mean_absolute_difference_as_percent_of_the_mean_size": 1.3, "mean_absolute_difference_in_changes_between_members_as_percent_of_their_mean_size": 4.2}, "DD-PBE0 against r²SCAN": {"on_each_member's_sign": {"agree": 2, "disagree": 0}, "on_each_pair's_order": {"agree": 1, "disagree": 0}, "mean_difference": 0.025, "mean_absolute_difference_as_percent_of_the_mean_size": 1.3, "mean_absolute_difference_in_changes_between_members_as_percent_of_their_mean_size": 4.2}, "HISS against r²SCAN": {"on_each_member's_sign": {"agree": 2, "disagree": 0}, "on_each_pair's_order": {"agree": 1, "disagree": 0}, "mean_difference": 0.065, "mean_absolute_difference_as_percent_of_the_mean_size": 3.4, "mean_absolute_difference_in_changes_between_members_as_percent_of_their_mean_size": 9.9}, "HSE06, relaxed against r²SCAN": {"on_each_member's_sign": {"agree": 2, "disagree": 0}, "on_each_pair's_order": {"agree": 1, "disagree": 0}, "mean_difference": 0.025, "mean_absolute_difference_as_percent_of_the_mean_size": 1.3, "mean_absolute_difference_in_changes_between_members_as_percent_of_their_mean_size": 7.0}}}, {"quantity": "the mean over sites of log10 of the rate per second of the lowest hop found at charge 0 (N₂ moves to another place), at 400 °C", "methods_and_checks": ["Plane-wave PAW DFT in our DFT code, in periodic amorphous cells of about 72 metal atoms that a learned potential quenched and r²SCAN relaxed. r²SCAN found the structures, and the hybrids are single points there. DD-PBE0 has 1/ε∞ of exact exchange, and HISS is a double range-separated hybrid. Each site is an O that was chosen beside its cell's widest void. \"HSE06, relaxed\" is no single point, but has each structure converged again in HSE06. At each charge DFT relaxed starting structures about the site. Where a first round of those gave a form of the wanted sort, with an even number of electrons, a learned potential proposed more. The lowest form of that sort was taken, which needn't be the lowest in the cell. Where hops were searched, it then settled, step by step, into any lower minimum that it reaches with its charge kept, either over less than 0.2 eV or, if that minimum is no hop away, by a way no higher than its lowest hop. The film wasn't annealed about it. Only whole, neutral N₂ was searched. The first starts lay within about 3.5 Å of the chosen O, and were followed wherever they relaxed to. No dispersion correction was added, which would lower a molecule's energy in the film. Its turning and rattling are treated as harmonic vibrations, which is crude in a wide void. A hop moves the defect by over 1.5 Å, or changes which anions are bonded to each other. It keeps its charge all the way, and in r²SCAN has a barrier back of at least 0.15 eV. Ways on which the charge leaves for a band weren't aimed at, and don't count. A hop may only cross the void that it's in, and leaving that can take several times as much, so the lowest doesn't show how mobile it is. It starts beside its cell's widest void, so the barriers to leaving that are probably higher than those between narrower places. A hop's barrier is r²SCAN's highest saddle over the start, with no zero-point energy or correction for images. Where it has several, those within 0.1 eV of that one were tested too, and some lower ones, as where its prefactor is large. Its rate adds the waiting time over any of them that lengthens the wait by a quarter or more in some method. An untested one may still be the slowest. A rate is along that one way, and counts no time in any minimum but the start. A hop's end may fall further. A single hop may be undone, so these aren't the activation energies of diffusion. A hop is a site's lowest of its sort in r²SCAN, even where the defect would sooner ionise. A site has no value where none of that sort was converged, and may have none where its search suggests a lower one, so those that have one needn't be typical. Nor has it one in a method in which the hop is shallow, with a filled level at its start or a counted saddle over the conduction edge or within 0.3 eV of it. Of a site's hops that end with the same sort of bonds among anions, only the lowest counts, and none does where a lower way was left unjoined. Rates are from harmonic transition-state theory with quantum modes and no thermal expansion, times Skodje and Truhlar's tunnelling factor for a parabolic barrier. A prefactor is one saddle's rate divided by exp(−barrier/kT), so it includes the zero-point energy, which the barrier leaves out. Every method's rate has r²SCAN's prefactor, in which any other mode within 15 cm⁻¹ of zero counts as 15. Two sites that lead to one form and hop count once. The methods share their sites, so they can agree on a difference that is only the sites' scatter. At 14 sites of seven such defects in two compositions, r²SCAN's search was repeated with about twice the starts and paths. Two, of F and Cl in an O's place, found lower starts and hadn't ended. Of the others' 14 lowest barriers, eight stayed within 0.05 eV, and six fell, by 3 to 23%, so a lower hop is often missed. Converged again in cells four times as large, in r²SCAN at the lower cutoff, 13 barriers moved by 0.06 eV (root mean square; 4% of their mean), and one of them by about 20%. Another, which moves 26 atoms, didn't converge there. At the same structures, 94 r²SCAN barriers, none of them O₂'s, differed in VASP by 0.05 eV (root mean square; 4% of their mean), and the oxide ion's by 9%. Against the RPA at the same structures, 131 barriers of F, Cl, N₂ and the oxide ion differed by 8% in r²SCAN, 4% in HSE06, 5% in DD-PBE0 and 14% in HISS (root mean squares, over their mean of 1.3 eV). These defects' prefactors weren't tested, and nor was the harmonic approximation. We know of no measured barrier or rate that is surely this defect's, so these values are unchecked."], "members": [{"member": "In:Ga:Zn = 3:1:1, cooled at 10 K/ps", "note": "Over 6 of 8 sites, with a standard error of about 2.57. Those that have it needn't be typical.", "r²SCAN": -4.4, "HSE06": -4.6, "DD-PBE0": -4.6, "HISS": -4.8, "HSE06, relaxed": -4.5}, {"member": "In:Ga:Zn = 3:2:1, cooled at 10 K/ps", "note": "Over 7 of 8 sites, with a standard error of about 2.31.", "r²SCAN": 0.4, "HSE06": 0.1, "DD-PBE0": 0.1, "HISS": -0.3, "HSE06, relaxed": 0.1}], "agreement": {"margin": 3.64, "all methods": {"on_each_member's_sign": {"agree": 1, "disagree": 0, "too_close_to_tell": 1}, "on_each_pair's_order": {"agree": 1, "disagree": 0}}, "HSE06 against r²SCAN": {"on_each_member's_sign": {"agree": 1, "disagree": 0, "too_close_to_tell": 1}, "on_each_pair's_order": {"agree": 1, "disagree": 0}, "mean_difference": -0.25, "mean_absolute_difference_as_percent_of_the_mean_size": null, "mean_absolute_difference_in_changes_between_members_as_percent_of_their_mean_size": 2.1}, "DD-PBE0 against r²SCAN": {"on_each_member's_sign": {"agree": 1, "disagree": 0, "too_close_to_tell": 1}, "on_each_pair's_order": {"agree": 1, "disagree": 0}, "mean_difference": -0.25, "mean_absolute_difference_as_percent_of_the_mean_size": null, "mean_absolute_difference_in_changes_between_members_as_percent_of_their_mean_size": 2.1}, "HISS against r²SCAN": {"on_each_member's_sign": {"agree": 1, "disagree": 0, "too_close_to_tell": 1}, "on_each_pair's_order": {"agree": 1, "disagree": 0}, "mean_difference": -0.55, "mean_absolute_difference_as_percent_of_the_mean_size": null, "mean_absolute_difference_in_changes_between_members_as_percent_of_their_mean_size": 6.3}, "HSE06, relaxed against r²SCAN": {"on_each_member's_sign": {"agree": 1, "disagree": 0, "too_close_to_tell": 1}, "on_each_pair's_order": {"agree": 1, "disagree": 0}, "mean_difference": -0.2, "mean_absolute_difference_as_percent_of_the_mean_size": null, "mean_absolute_difference_in_changes_between_members_as_percent_of_their_mean_size": 4.2}}}, {"quantity": "the mean over sites of the formation energy at charge 0, in eV", "methods_and_checks": ["Plane-wave PAW DFT in our DFT code, in periodic amorphous cells of about 72 metal atoms that a learned potential quenched and r²SCAN relaxed. r²SCAN found the structures, and the hybrids are single points there. DD-PBE0 has 1/ε∞ of exact exchange, and HISS is a double range-separated hybrid. Each site is an O that was chosen beside its cell's widest void. \"HSE06, relaxed\" is no single point, but has each structure converged again in HSE06. At each charge DFT relaxed starting structures about the site. Where a first round of those gave a form of the wanted sort, with an even number of electrons, a learned potential proposed more. The lowest form of that sort was taken, which needn't be the lowest in the cell. Where hops were searched, it then settled, step by step, into any lower minimum that it reaches with its charge kept, either over less than 0.2 eV or, if that minimum is no hop away, by a way no higher than its lowest hop. The film wasn't annealed about it. Only whole, neutral N₂ was searched. The first starts lay within about 3.5 Å of the chosen O, and were followed wherever they relaxed to. No dispersion correction was added, which would lower a molecule's energy in the film. Its turning and rattling are treated as harmonic vibrations, which is crude in a wide void. A formation energy counts from the free molecule at rest. A site that has no such form, as one that traps nothing, has no value. Two sites that lead to one form count once. The methods share their sites, so they can agree on a difference that is only the sites' scatter. At 30 sites of ten such defects in three compositions, r²SCAN's search was repeated with up to twice the starts and other random shakes. Of their 55 forms, 51 kept their energy within 0.05 eV. The other four differed by 0.3 to 0.5 eV (20 to 35% of r²SCAN's mean gap), two each way, so a search can miss a lower form. In cells four times as large, relaxed again in r²SCAN at the lower cutoff and with no new search, 55 formation energies moved by 0.13 eV, and 39 levels by 0.12 (root mean squares; both about 9% of that gap). Those of charged added O, of two holes and of two trapped electrons moved by up to 0.5. At the same structures, 16 r²SCAN levels differed in VASP by 0.04 eV, and 47 formation energies by 0.08 (root mean squares; 3 and 6% of that gap). No energy or level of this defect in an amorphous film was compared with a measurement, so those and their trends with composition are unchecked."], "members": [{"member": "In:Ga:Zn = 3:1:1, cooled at 10 K/ps", "note": "Over 8 of 8 sites, with a standard error of about 0.15. Hops were searched at 8 sites, which lets a form settle lower.", "r²SCAN": 0.85, "HSE06": 1.22, "DD-PBE0": 1.19, "HISS": 1.07, "HSE06, relaxed": 1.21}, {"member": "In:Ga:Zn = 3:2:1, cooled at 10 K/ps", "note": "Over 8 of 8 sites, with a standard error of about 0.16. Hops were searched at 8 sites, which lets a form settle lower.", "r²SCAN": 1.15, "HSE06": 1.53, "DD-PBE0": 1.5, "HISS": 1.4, "HSE06, relaxed": 1.52}], "agreement": {"margin": 0.23, "all methods": {"on_each_member's_sign": {"agree": 2, "disagree": 0}, "on_each_pair's_order": {"agree": 1, "disagree": 0}}, "HSE06 against r²SCAN": {"on_each_member's_sign": {"agree": 2, "disagree": 0}, "on_each_pair's_order": {"agree": 1, "disagree": 0}, "mean_difference": 0.375, "mean_absolute_difference_as_percent_of_the_mean_size": 37.5, "mean_absolute_difference_in_changes_between_members_as_percent_of_their_mean_size": 3.3}, "DD-PBE0 against r²SCAN": {"on_each_member's_sign": {"agree": 2, "disagree": 0}, "on_each_pair's_order": {"agree": 1, "disagree": 0}, "mean_difference": 0.345, "mean_absolute_difference_as_percent_of_the_mean_size": 34.5, "mean_absolute_difference_in_changes_between_members_as_percent_of_their_mean_size": 3.3}, "HISS against r²SCAN": {"on_each_member's_sign": {"agree": 2, "disagree": 0}, "on_each_pair's_order": {"agree": 1, "disagree": 0}, "mean_difference": 0.235, "mean_absolute_difference_as_percent_of_the_mean_size": 23.5, "mean_absolute_difference_in_changes_between_members_as_percent_of_their_mean_size": 10.0}, "HSE06, relaxed against r²SCAN": {"on_each_member's_sign": {"agree": 2, "disagree": 0}, "on_each_pair's_order": {"agree": 1, "disagree": 0}, "mean_difference": 0.365, "mean_absolute_difference_as_percent_of_the_mean_size": 36.5, "mean_absolute_difference_in_changes_between_members_as_percent_of_their_mean_size": 3.3}}}]}